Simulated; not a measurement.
{"material": "Im-3m Li(100) on R-3m BaTiF₆(11-20)", "family": "metals on semiconductors and insulators", "design": {"substrate": "BaTiF6", "film": "Li", "fit": 1}, "method": "One abrupt interface between two stoichiometric slabs in vacuum, at 0 K, with the film strained to the substrate. Indices are on the axes of each space group's standard setting. Each crystal was relaxed beforehand in r²SCAN+rVV10 in VASP. The learned potential PET-MAD ranked its faces and endings, and with D3 chose the arrangement, and but for magnetic metals and some other magnets set the film's thinning and inner displacements and each slab's far face, which DFT holds as they are. r²SCAN+rVV10 in our DFT code (PAW, 480 eV, dipole correction) relaxed up to 6 Å on each side of the interface, and the same atoms of each slab alone, for up to three pairs of endings. The values are those of the pair with the highest work of separation less the cost of its two cuts, which is the potential's less what the bare slabs gain in DFT. Band edges are those of the unstrained bulk crystals in HSE06, plus any spin–orbit shift from r²SCAN in VASP, lined up by the atoms' potentials in each slab's middle, and followed to the interface along any field there.", "check_against_measurements": {"summary": "The barriers were compared with published measurements on 249 pairs, whatever face was measured and with a pair's two barriers related by its measured gap, and were 0.45 eV off for electrons and 0.53 for holes (root mean square), with the largest misses on wide gaps. Their differences between two substrates under one metal beat predicting none, though for electrons only narrowly without the gaps of over 5 eV, but those between two metals on one substrate didn't: they were 0.44 eV off against 0.38, though 70% of those measured at 0.2 eV or more had the right sign. The works were compared with those of 62 pairs, mostly from liquid drops on ceramics or glass and then raised by 28% (the median by which the solid metals' calculated surface energies exceed their liquids' measured surface tensions), and were 0.76 J/m² too high on average, most of all on nitrides, SiC and diamond, and their differences were worse than predicting none (1.04 against 0.54 J/m²). The dipole is unchecked. Where two metals' barriers were calculated to differ by 0.65 eV or more, the measured difference was typically a third of that, so a ranking of metals is the calculation's, and may not hold in real contacts. The 25 electron barriers that were calculated at 0.6 eV or less, with 1.5 eV or more for holes, were 0.5 eV too low on average. About a fifth of the library was added after this comparison: most of its magnets, ordered alloys and semimetals, every crystal of over 24 atoms, and those with Pr, Nd or a noble gas. Eleven electron barriers with those metals, seven of them Cr's, were then 0.77 eV off, or 0.43 without Cr on BN, which was 2.2 eV too low. Three more were stopped unfinished.", "properties": {"electron barrier": {"bar": "missed, with an error in a change of substrate of 0.63 eV, against a bar of 0.40 and 1.31 for predicting no change", "least_change_taken_as_resolved": "0.65 eV"}, "hole barrier": {"bar": "missed, with an error in a change of substrate of 0.80 eV, against a bar of 0.40 and 1.71 for predicting no change", "least_change_taken_as_resolved": "0.8 eV"}}, "failed": {"a barrier's change between two metals on one substrate": "an error of 0.44 eV, against a bar of 0.40 and 0.38 for predicting no change", "work of separation": "an error in a change of 1.04 J/m², against a bar of 0.45 and 0.54 for predicting no change"}}, "known_limit": "Against measurements of liquid metals on crystals with a gap, this method's works of separation did worse than predicting no change. They are those of ideal, clean faces, and can be many times the measured ones, above all on diamond, SiC and nitrides.", "warnings": ["Nothing tests how far the two crystals would react in time, or whether this interface could be grown. Other faces, endings or oxygen contents can give very different values."], "caution": "Some of these results are doubtful; see the notes after them.", "substrate": {"formula": "BaTiF6", "space_group": "R-3m", "lattice_lengths_A": [7.346, 7.346, 7.177], "face": "(11-20)", "cells_in_the_ending": 1, "outer_planes_before_relaxing": "F₂, BaTiF₂ at 1.3 Å, F₂ at 2.6 Å", "on_the_relaxed_bare_face": "each element's outermost atom lies at a depth of 0.0 Å for F, 1.2 Å for Ti and 1.4 Å for Ba", "hse06_gap_eV": 6.64, "r2scan_rvv10_gap_without_spin_orbit_coupling_eV": 4.98, "spin_orbit_coupling_included": true, "bare_ionisation_energy_eV": 10.69, "bare_electron_affinity_eV": 4.05}, "film": {"formula": "Li", "space_group": "Im-3m", "lattice_lengths_A": [3.474, 3.474, 3.474], "face": "(100)", "cells_in_the_ending": 1, "outer_planes_before_relaxing": "Li, Li at 1.7 Å", "note": "The lattice lengths are the unstrained crystal's, and the bare levels the strained film's.", "bare_work_function_eV": 3.06}, "fit": "5 cells of Li(100) on 2 of BaTiF₆(11-20), with [01-1] along [1-10-1], in 60.9 Å² and 115 atoms; the film is strained by +2.1% and −1.2% in the plane and −0.5% along its normal", "values": {"electron_barrier_eV": 0.43, "hole_barrier_eV": 6.21, "work_of_separation_J_per_m2": 1.07, "shortest_distance_across_A": 1.84, "interface_dipole_eV": -1.43}, "standard_errors": {"electron_barrier_eV": 0.2, "hole_barrier_eV": 0.2, "interface_dipole_eV": 0.2}, "definitions": {"electron_barrier_eV": "The substrate's conduction edge less the Fermi level.", "hole_barrier_eV": "The Fermi level less the substrate's valence edge.", "work_of_separation_J_per_m2": "The energy to part the interface into two relaxed slabs, with the film still strained.", "shortest_distance_across_A": "The shortest distance between an atom of the substrate and one of the film.", "interface_dipole_eV": "How far joining raises the film's levels against the substrate's, from where a common vacuum level puts them.", "standard_errors": "Rough allowances for tied endings, a field in a slab, charge in r²SCAN's bands or a semimetal's gap on the k-mesh. They aren't statistical, and leave out the method's own error."}, "search": ["the learned potential PET-MAD, with D3's dispersion, relaxed 32 placings, and has a work of separation of 1.43 J/m² for this one", "BaTiF₆ ends, before relaxing and in one cell of its face, in F₂, BaTiF₂ at 1.3 Å, F₂ at 2.6 Å"], "other_endings": [], "bonding": "shortest distance across 1.84 Å (Li–F, the film's atom first); contacts within 1.17 times their covalent radii and 0.7 Å of both atoms' shortest: Li–F 21.4 per nm² at 1.84–2.15 Å", "structure": {"cell_A": [[4.869, 0.0, 0.0], [2.182, 12.502, 0.0], [0.0, 0.0, 43.2]], "symbols": "F F Ba Ti F F F F F F Ba Ti F F F F F F Ba Ti F F F F F F Ba Ti F F F F F F Ba Ti F F F F F F Ba Ti F F F F F F Ba Ti F F F F F F Ba Ti F F F F F F Ba Ti F F F F F F Ba Ti F F F F Li Li Li Li Li Li Li Li Li Li Li Li Li Li Li Li Li Li Li Li Li Li Li Li Li Li Li Li Li Li Li Li Li Li Li", "substrate_atoms": 80, "positions_from_the_learned_potential_A": [[2.91, 3.91, 7.09], [0.61, 2.34, 7.1], [3.53, 6.25, 8.5], [1.77, 3.13, 8.29], [2.63, 1.44, 8.3], [0.9, 4.81, 8.3], [0.62, 2.49, 9.67], [2.92, 3.76, 9.66], [3.63, 0.62, 10.8], [4.76, 5.63, 10.81], [4.2, 3.13, 12.09], [1.09, 6.25, 12.09], [1.84, 4.53, 12.09], [1.69, 1.72, 12.09], [4.75, 5.63, 13.39], [3.64, 0.62, 13.39], [2.97, 3.74, 14.47], [0.56, 2.51, 14.47], [3.53, 6.25, 15.77], [1.76, 3.13, 15.77], [2.51, 1.41, 15.77], [1.02, 4.84, 15.77], [0.56, 2.51, 17.06], [2.97, 3.74, 17.06], [3.64, 0.62, 18.15], [4.75, 5.63, 18.15], [4.2, 3.11, 19.32], [1.11, 6.23, 19.4], [1.91, 4.54, 19.49], [1.63, 1.67, 19.52], [4.85, 5.49, 20.77], [3.61, 0.68, 20.75], [2.98, 3.78, 22.33], [0.64, 2.33, 22.26], [7.03, 12.41, 22.85], [1.77, 3.04, 23.59], [2.91, 1.46, 23.88], [5.7, 4.77, 23.83], [0.66, 2.13, 25.04], [2.83, 3.83, 25.22], [6.44, 10.16, 7.09], [4.13, 8.59, 7.1], [0.0, 0.0, 8.5], [5.29, 9.38, 8.29], [6.15, 7.69, 8.3], [4.42, 11.06, 8.3], [4.14, 8.74, 9.67], [6.44, 10.01, 9.66], [2.29, 6.87, 10.8], [3.42, 11.88, 10.81], [2.85, 9.38, 12.09], [4.62, 12.5, 12.09], [5.36, 10.78, 12.09], [5.21, 7.97, 12.09], [3.41, 11.88, 13.39], [2.3, 6.87, 13.39], [6.49, 9.99, 14.47], [4.08, 8.76, 14.47], [2.18, 12.5, 15.77], [5.29, 9.38, 15.77], [6.03, 7.66, 15.77], [4.54, 11.1, 15.77], [4.08, 8.76, 17.06], [6.49, 9.99, 17.06], [2.3, 6.87, 18.15], [3.41, 11.88, 18.15], [2.86, 9.36, 19.33], [4.62, 12.49, 19.39], [5.41, 10.8, 19.42], [5.16, 7.9, 19.58], [3.5, 11.77, 20.77], [2.31, 6.91, 20.72], [6.34, 10.08, 21.83], [3.88, 8.77, 22.21], [3.55, 6.23, 22.86], [5.36, 9.32, 23.24], [6.04, 7.54, 23.3], [4.48, 11.07, 23.68], [4.45, 8.78, 25.01], [1.9, 10.01, 24.53], [1.14, 4.4, 36.11], [3.57, 4.4, 34.27], [1.14, 4.4, 32.61], [3.58, 4.39, 30.93], [1.1, 4.18, 28.99], [3.48, 4.46, 26.99], [1.32, 5.11, 25.55], [3.52, 6.9, 36.11], [5.96, 6.9, 34.27], [3.53, 6.9, 32.61], [5.96, 6.89, 30.93], [3.64, 6.78, 29.27], [1.3, 6.88, 27.87], [3.82, 7.55, 26.27], [3.42, 11.9, 36.11], [5.86, 11.9, 34.27], [3.42, 11.9, 32.61], [5.86, 11.89, 30.93], [3.42, 12.21, 29.18], [5.84, 11.9, 27.55], [3.54, 10.51, 25.23], [5.91, 9.4, 36.11], [3.47, 9.4, 34.27], [5.91, 9.4, 32.61], [3.48, 9.39, 30.93], [5.89, 9.39, 29.32], [3.43, 9.66, 28.1], [6.01, 9.23, 26.06], [3.62, 1.9, 36.11], [1.19, 1.9, 34.27], [3.63, 1.89, 32.61], [1.19, 1.89, 30.93], [3.61, 1.99, 28.96], [1.15, 1.6, 26.79], [3.74, 2.13, 25.4]], "relaxed_positions_A": [[2.91, 3.91, 7.09], [0.61, 2.34, 7.1], [3.53, 6.25, 8.5], [1.77, 3.13, 8.29], [2.63, 1.44, 8.3], [0.9, 4.81, 8.3], [0.62, 2.49, 9.67], [2.92, 3.76, 9.66], [3.63, 0.62, 10.8], [4.76, 5.63, 10.81], [4.2, 3.13, 12.09], [1.09, 6.25, 12.09], [1.84, 4.53, 12.09], [1.69, 1.72, 12.09], [4.75, 5.63, 13.39], [3.64, 0.62, 13.39], [2.97, 3.74, 14.47], [0.56, 2.51, 14.47], [3.53, 6.25, 15.77], [1.76, 3.13, 15.77], [2.51, 1.41, 15.77], [1.02, 4.84, 15.77], [0.56, 2.51, 17.06], [2.97, 3.74, 17.06], [3.64, 0.62, 18.15], [4.75, 5.63, 18.15], [4.21, 3.1, 19.4], [1.11, 6.22, 19.42], [1.91, 4.51, 19.49], [1.63, 1.68, 19.54], [4.85, 5.47, 20.81], [3.62, 0.68, 20.79], [2.96, 3.77, 22.21], [0.62, 2.38, 22.17], [7.05, 12.42, 22.87], [1.77, 3.04, 23.5], [2.94, 1.5, 23.83], [5.63, 4.71, 23.82], [0.66, 2.15, 24.97], [2.81, 3.84, 25.11], [6.44, 10.16, 7.09], [4.13, 8.59, 7.1], [0.0, 0.0, 8.5], [5.29, 9.38, 8.29], [6.15, 7.69, 8.3], [4.42, 11.06, 8.3], [4.14, 8.74, 9.67], [6.44, 10.01, 9.66], [2.29, 6.87, 10.8], [3.42, 11.88, 10.81], [2.85, 9.38, 12.09], [4.62, 12.5, 12.09], [5.36, 10.78, 12.09], [5.21, 7.97, 12.09], [3.41, 11.88, 13.39], [2.3, 6.87, 13.39], [6.49, 9.99, 14.47], [4.08, 8.76, 14.47], [2.18, 12.5, 15.77], [5.29, 9.38, 15.77], [6.03, 7.66, 15.77], [4.54, 11.1, 15.77], [4.08, 8.76, 17.06], [6.49, 9.99, 17.06], [2.3, 6.87, 18.15], [3.41, 11.88, 18.15], [2.86, 9.36, 19.38], [4.63, 12.48, 19.41], [5.41, 10.78, 19.43], [5.16, 7.91, 19.6], [3.5, 11.75, 20.8], [2.35, 6.9, 20.73], [6.35, 10.07, 21.81], [3.88, 8.78, 22.17], [3.55, 6.23, 22.86], [5.36, 9.32, 23.2], [6.04, 7.53, 23.25], [4.47, 11.06, 23.67], [4.46, 8.75, 24.96], [1.9, 9.98, 24.51], [1.13, 4.43, 36.29], [3.57, 4.43, 34.45], [1.14, 4.42, 32.79], [3.57, 4.42, 31.11], [1.07, 4.15, 29.03], [3.48, 4.51, 27.04], [1.28, 5.02, 25.56], [3.52, 6.93, 36.29], [5.95, 6.93, 34.45], [3.52, 6.92, 32.79], [5.96, 6.92, 31.11], [3.66, 6.79, 29.29], [1.31, 6.84, 27.86], [3.84, 7.57, 26.29], [3.42, 11.93, 36.29], [5.85, 11.93, 34.45], [3.42, 11.92, 32.79], [5.86, 11.92, 31.11], [3.41, 12.28, 29.22], [5.82, 11.9, 27.54], [3.56, 10.45, 25.24], [5.9, 9.43, 36.29], [3.47, 9.43, 34.45], [5.91, 9.42, 32.79], [3.47, 9.42, 31.11], [5.86, 9.39, 29.37], [3.41, 9.72, 28.14], [6.02, 9.2, 26.05], [3.62, 1.93, 36.29], [1.19, 1.93, 34.45], [3.62, 1.92, 32.79], [1.19, 1.92, 31.11], [3.6, 2.02, 29.0], [1.14, 1.64, 26.78], [3.74, 2.19, 25.39]], "largest_force_eV_per_A": 0.044}, "notes_on_the_results": {"warnings": ["Alone, the slab of BaTiF₆ carries a field, by which its bare levels were moved 0.12 eV.", "The Fermi level has reached r²SCAN's own conduction band, whose carriers hold it back, so the barriers are less sure. The edges are read just behind the relaxed atoms.", "The joined cell has rearranged, moving an atom of Li in Li by 1.6 Å, and another search could end elsewhere."]}, "run_times": ["structure search with the learned potential PET-MAD and D3 (115 atoms): 209 s on 16 vCPUs (AMD EPYC).", "r²SCAN+rVV10 potentials and edges of a bulk crystal in our DFT code (8 atoms): 5 s on 16 vCPUs (AMD EPYC).", "HSE06 band edges of a bulk crystal in our DFT code (8 atoms): 7 s on 16 vCPUs (AMD EPYC).", "r²SCAN+rVV10 relaxation of a slab in our DFT code, 2 runs (80 to 115 atoms): 125 to 344 s each on 16 vCPUs (Intel Xeon).", "r²SCAN+rVV10 single point of a slab in our DFT code, 2 runs (80 to 115 atoms): 221 to 394 s each on 16 vCPUs (Intel Xeon).", "r²SCAN+rVV10 relaxation of a slab in our DFT code (35 atoms): 114 s on 16 vCPUs (Intel Xeon).", "r²SCAN+rVV10 single point of a slab in our DFT code (35 atoms): 83 s on 16 vCPUs (Intel Xeon)."]}